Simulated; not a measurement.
{"material": "amorphous Si₅₄Al₄₆ oxide", "family": "silicate, aluminate and oxynitride glasses", "design": {"Al": 46, "Mg": 0, "Sr": 0, "La": 0, "Y": 0, "Sc": 0, "Ta": 0, "Ti": 0, "nitrogen": 0}, "nominal_atomic_percent": {"Si": 19.5, "Al": 16.61, "O": 63.9}, "method": "One small cell of this glass, which a learned potential quenched from the melt. r²SCAN in the DFT code relaxed the atoms without spin, in a cell whose volume the potential had set, and HSE06 was run on the result. A gap lies between a cell's highest filled and lowest empty levels at Γ, so tail and defect states count. The formation energy is from the elements' crystals and O₂ and N₂ molecules, with no correction. The quench is many orders of magnitude faster than any real melt's, and the glass has no hydrogen or pores, so a deposited film may be denser or lighter. This composition may crystallise or unmix when it is really melted.", "check_against_measurements": "None of these values has been checked against measurements.", "atoms_in_the_cell": {"Al": 14, "O": 53, "Si": 16}, "shows_crystalline_order": false, "formation_energy_ev_per_atom": -2.968, "r2scan_gap_ev": 4.337, "hse06_gap_ev": 5.445, "relaxation": {"converged": true, "steps": 5, "energy_change_ev": -0.094, "largest_force_left_ev_per_angstrom": 0.056}, "structure_from_the_learned_potential": {"cubic_cell_side_angstrom": 10.438, "positions_angstrom": {"Al": [[5.817, 1.415, 2.906], [3.949, 1.799, 9.022], [4.789, 4.549, 2.743], [7.725, 2.236, 5.56], [9.707, 3.743, 0.789], [2.863, 7.566, 8.399], [7.98, 7.897, 3.388], [6.144, 7.618, 9.344], [3.164, 0.853, 3.971], [8.91, 7.123, 0.325], [5.932, 3.1, 8.095], [5.324, 8.749, 6.936], [7.138, 1.673, 0.088], [4.662, 8.881, 4.099]], "O": [[7.228, 1.267, 4.116], [7.819, 7.166, 1.732], [5.273, 5.199, 4.277], [2.701, 5.824, 8.587], [7.895, 3.334, 0.426], [0.546, 0.0, 0.027], [2.496, 1.643, 9.832], [5.634, 8.138, 0.491], [6.938, 5.815, 6.287], [9.782, 5.127, 6.174], [1.855, 4.12, 6.792], [5.431, 10.048, 5.711], [4.247, 0.729, 7.674], [3.563, 7.773, 3.255], [7.454, 3.841, 8.406], [6.679, 9.066, 7.985], [8.599, 9.526, 3.286], [0.377, 3.862, 2.363], [2.252, 8.162, 6.849], [3.985, 1.83, 5.177], [1.799, 1.594, 3.217], [4.12, 3.441, 8.182], [3.049, 4.399, 2.503], [2.989, 9.765, 4.88], [6.686, 5.916, 9.667], [0.636, 10.152, 5.95], [6.161, 8.145, 3.189], [2.215, 8.485, 9.695], [0.107, 2.605, 10.326], [10.371, 7.91, 0.438], [5.495, 5.797, 1.75], [1.406, 5.176, 4.461], [1.376, 6.469, 2.278], [5.362, 2.95, 2.454], [9.556, 1.622, 2.849], [4.646, 7.813, 8.293], [9.127, 5.313, 10.394], [1.144, 8.117, 4.328], [7.906, 0.456, 9.569], [4.625, 0.15, 3.158], [7.197, 0.914, 1.738], [0.299, 2.953, 4.9], [8.953, 1.317, 6.317], [7.965, 3.829, 4.958], [8.022, 8.123, 9.624], [8.469, 6.578, 4.377], [6.191, 2.126, 6.597], [5.658, 2.083, 9.595], [4.338, 5.353, 6.639], [9.301, 9.584, 7.758], [1.74, 9.045, 1.864], [0.491, 1.234, 8.113], [5.154, 7.625, 5.56]], "Si": [[0.916, 1.374, 9.689], [8.287, 0.615, 2.995], [0.449, 2.412, 3.382], [8.291, 5.344, 5.423], [1.998, 7.859, 2.939], [3.183, 4.708, 7.561], [1.712, 8.988, 5.591], [1.139, 8.946, 0.338], [4.902, 1.075, 6.243], [6.078, 7.262, 1.743], [7.663, 4.663, 9.769], [1.656, 5.014, 2.879], [10.059, 0.407, 7.023], [0.7, 4.359, 5.663], [5.423, 5.978, 5.628], [8.054, 9.528, 8.758]]}}, "structure_relaxed_by_dft": {"cubic_cell_side_angstrom": 10.438, "positions_angstrom": {"Al": [[5.812, 1.417, 2.918], [3.904, 1.826, 9.039], [4.8, 4.544, 2.732], [7.727, 2.232, 5.569], [9.715, 3.744, 0.794], [2.86, 7.581, 8.405], [7.985, 7.881, 3.37], [6.142, 7.648, 9.357], [3.175, 0.844, 3.953], [8.911, 7.124, 0.316], [5.92, 3.094, 8.104], [5.344, 8.729, 6.925], [7.127, 1.667, 0.091], [4.661, 8.857, 4.065]], "O": [[7.224, 1.257, 4.119], [7.821, 7.146, 1.723], [5.314, 5.192, 4.261], [2.695, 5.838, 8.592], [7.89, 3.339, 0.44], [0.506, 10.414, 0.016], [2.467, 1.644, 9.871], [5.631, 8.171, 0.5], [6.946, 5.81, 6.289], [9.774, 5.125, 6.185], [1.851, 4.127, 6.799], [5.425, 10.058, 5.744], [4.177, 0.792, 7.661], [3.56, 7.757, 3.235], [7.436, 3.839, 8.422], [6.692, 9.06, 7.985], [8.612, 9.519, 3.274], [0.379, 3.859, 2.372], [2.265, 8.168, 6.844], [4.054, 1.846, 5.108], [1.791, 1.585, 3.219], [4.113, 3.47, 8.204], [3.05, 4.386, 2.544], [2.998, 9.774, 4.877], [6.708, 5.936, 9.685], [0.635, 10.15, 5.946], [6.174, 8.137, 3.173], [2.23, 8.519, 9.697], [0.06, 2.576, 10.332], [10.39, 7.874, 0.431], [5.471, 5.802, 1.722], [1.397, 5.199, 4.479], [1.389, 6.468, 2.271], [5.381, 2.943, 2.405], [9.558, 1.618, 2.874], [4.654, 7.813, 8.285], [9.135, 5.302, 10.385], [1.152, 8.118, 4.33], [7.889, 0.464, 9.557], [4.633, 0.128, 3.139], [7.2, 0.911, 1.743], [0.306, 2.963, 4.907], [8.952, 1.305, 6.327], [7.958, 3.824, 4.953], [8.027, 8.138, 9.634], [8.477, 6.555, 4.361], [6.19, 2.126, 6.607], [5.633, 2.077, 9.606], [4.334, 5.357, 6.62], [9.335, 9.581, 7.785], [1.734, 9.045, 1.865], [0.502, 1.234, 8.112], [5.163, 7.619, 5.543]], "Si": [[0.893, 1.35, 9.694], [8.285, 0.607, 2.997], [0.452, 2.406, 3.398], [8.292, 5.339, 5.422], [1.991, 7.861, 2.936], [3.178, 4.739, 7.554], [1.725, 8.993, 5.586], [1.14, 8.942, 0.343], [4.879, 1.084, 6.245], [6.068, 7.26, 1.73], [7.663, 4.668, 9.785], [1.668, 5.023, 2.901], [10.074, 0.395, 7.028], [0.697, 4.372, 5.675], [5.434, 5.97, 5.61], [8.064, 9.529, 8.756]]}}, "run_times": ["a learned potential's quench at 7 K/ps in LAMMPS, 4 melts to a run, 4 runs (399 atoms): 3,415 to 3,713 s each on 4 vCPUs (AMD EPYC).", "a learned potential's quench of 6 small cells in LAMMPS (83 atoms): 221 s on 4 vCPUs (AMD EPYC).", "r²SCAN relaxation, 6 runs (78 to 83 atoms): 29 to 49 s each on 16 vCPUs (Intel Xeon).", "r²SCAN single point, 6 runs (78 to 83 atoms): 7 to 13 s each on 16 vCPUs (Intel Xeon).", "HSE06 single point, 6 runs (78 to 83 atoms): 17 to 33 s each on 16 vCPUs (Intel Xeon)."]}